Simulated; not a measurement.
{"property": "local vibrational modes of a defect", "host": "rock-salt MgO", "formula": "MgO", "defect": "N on a site of O paired with N on a site of O", "symbol": "N_O–N_O", "charge": "+4", "space_group_of_the_host": "Fm-3m", "series": ["Local modes of N on a site of O paired with another defect, in rock-salt MgO", "Local modes of N_O–N_O in rock-salt MgO, by charge", "Local modes of N_O–N_O(+4) across hosts"], "method": "Every value is calculated by DFT, and not measured, in the plane-wave PAW program VASP 6.6.1, and is in the meta-GGA r²SCAN unless it's under another method's name. The cell has 78 sites, on the lattice of r²SCAN in our DFT code, with one mean-value k-point, a cutoff of 500 eV and the PAW files Mg, N_GW_new and O_GW_new. Its charge has a uniform background, and its forces no correction for that. Each run began with a rough one in PBEsol, from neutral atoms, whose mismatch in charge can set off a BRMIX warning there. The form and spin that it starts from were the lowest at this charge in HSE06, in a search of many sites, shapes and spins in our DFT code, on an earlier build, in which this charge is stable for some Fermi levels. That leaves out states whose carrier spreads into the host's bands. Such a search misses a lower form in about 4% of cases. r²SCAN relaxed that start, and moved each light atom (N#2 and N#1) by ±0.02 Å along three axes. The other force constants began as the perfect supercell's in r²SCAN, with guessed springs for new bonds. Those that a local mode needs were then calculated, by further moves along it, until at least 95% of it lay along calculated moves. That analysis is by our own code. To compare methods, the screened hybrid HSE06 and the GGAs PBEsol and RPBE were each set to relax the defect in that cell, and to move it there along the highest of those modes, up to three (only the highest of a degenerate set), allowing for a small change in their shape. All keep that one lattice. Each method's own would change its values. There is no dispersion term, spin–orbit coupling, temperature or zero-point expansion of the lattice.", "lab_check": "For modes of heavier atoms, r²SCAN passed a check against 45 measured lines in semiconductors, with none in an oxide. It found no mode for one. Its harmonic values of the rest were 2.0% off on average and 9% at worst, and its changes between defects in one host were 8% off, with the right sign in 269 of the 270 that were over 3%. HSE06 was about 2% off, and PBEsol and RPBE 3 to 4% too low. Over both H and heavier atoms, 45 isotope shifts were 4.6% off. Most of the measured lines were read in abstracts, reviews and tables, and no mode in a gap of the host's bands was among them.", "known_error": "In 95 defects in oxides, nitrides and other crystals with wide gaps, a cell of about twice this size changed local modes by 0.5% on average and 2.6% at most, but for one that relaxed otherwise. A 2×2×2 k-mesh changed those of about 120 defects by 0.2% on average and 3% at most. Harder PAW files at 950 eV changed 115 defects' modes by 0.5% on average and 7% at most. Moving every atom changed three defects' by at most 0.2%. A mode near a band's edge can count as local in one cell and not in another, and one can be missed if it's weakly localised, above all in a gap, or if it lies mostly on a displaced neighbour. Under 1,000 cm⁻¹ HSE06's values, which come from its forces, are now and then rough. ", "definitions": "A local mode here lies outside the perfect crystal's phonon bands (over 1% above their top, or in a gap and 2.5% clear of them), and has at least 30% of its kinetic energy on the light atoms and their neighbours. The defect's other atoms may have modes of their own, which are given apart, and only where they were calculated and lie over 2% above the bands. The point group is that of the atoms within about 3 Å of the defect, to 0.05 Å. Modes that it makes degenerate are given as one, at their mean, since the cell's shape and its k-points can split them, and can lower the point group too. Wavenumbers are harmonic unless they're called anharmonic, and are for each element's commonest isotope. Whether a mode shows in infrared absorption or Raman scattering isn't calculated. A light atom's force constants and own wavenumbers are with every other atom held, along its three principal axes, and aren't lines of a spectrum. Its quartiles are those of the wavenumbers among which its kinetic energy along that axis is shared once all atoms move. Inside the host's bands these are rough, since they rest mostly on the perfect crystal's force constants, and are no sharp lines. A small v is a vacancy.", "notes": ["In the search this charge was not stable in r²SCAN, so it may not occur in equilibrium."], "structure_in_r²SCAN": {"shape": "One N lies 0.93 Å from a 6-fold site of O, with 1 N at 1.13 Å, 4 Mg at 2.03 to 2.50 Å and 4 O at 2.53 to 2.54 Å. One N lies on a 6-fold site of O, with 1 N at 1.13 Å, 6 Mg at 2.17 to 2.62 Å and 1 O at 2.77 Å. A 6-fold site of O is empty, 2.05 Å from the N and 3.18 Å from the N. Those two atoms are 1.13 Å apart.", "point_group": "C2v", "atoms_Å": {"N#1": "0.000 0.000 0.000", "N#2": "-0.779 -0.817 -0.001", "Mg#3": "-0.943 1.802 -0.002", "Mg#4": "1.804 -0.950 -0.002", "Mg#5": "-0.697 -2.982 -0.002", "Mg#6": "-2.948 -0.680 -0.002", "Mg#7": "-0.660 -0.671 2.312", "Mg#8": "-0.660 -0.671 -2.314"}, "largest_force_left_eV/Å": 0.01}, "electrons_in_r²SCAN": {"net_spin_μB": 0, "least_gap_within_one_spin_at_the_k_point_eV": 1.24, "energies_of_other_net_spins_above_it_unrelaxed_eV": {"2 μB": 1.75}}, "top_of_the_host's_phonon_bands_in_r²SCAN": "703 cm⁻¹, from the force constants of a perfect cell of 160 sites. Those lack the long-range field of the longest longitudinal optical waves, which may lie higher, or in a gap. Without that field a gap among the optical bands can also close, and a mode in it then isn't listed.", "local_modes": [{"r²SCAN_wavenumber_cm⁻¹": 2112, "degeneracy": 1, "lies": "201% above the host's phonon bands", "motion": "It mainly stretches N#1–N#2.", "shares_of_its_kinetic_energy": {"N#2": 0.51, "N#1": 0.49}, "moves_for_a_longest_of_1": {"N#1": "0.68 0.71 0.00", "N#2": "-0.69 -0.72 0.00"}, "changes_of_bonds_with_those_moves": {"N#1–N#2": 1.98, "N#2–Mg#5": -0.69, "N#2–Mg#6": -0.64, "N#1–Mg#3": -0.31, "N#1–Mg#4": -0.26, "N#1–Mg#7": 0.39, "N#1–Mg#8": 0.39}, "direction_of_N#2's_move": "1° from a ⟨110⟩ direction", "isotopes_in_r²SCAN": [{"change": "¹⁵N in place of ¹⁴N at N#2 and N#1", "wavenumber_cm⁻¹": 2041, "shift_cm⁻¹": -71.3}], "by_method_cm⁻¹": {"r²SCAN": 2112, "HSE06": 2303, "PBEsol": 2034, "RPBE": 2005}, "methods'_range_as_%_of_their_mean": 14.1}], "light_atoms_in_r²SCAN": [{"atom": "N#2", "neighbours_Å": {"N#1": 1.129, "Mg#5": 2.166, "Mg#6": 2.173, "Mg#7": 2.321, "Mg#8": 2.321}, "principal_axes": [{"axis": "-0.69 -0.72 0.00", "force_constant_eV/Å²": 118.7, "own_wavenumber_cm⁻¹": 1518, "quartiles_cm⁻¹": [180, 2110, 2110]}, {"axis": "0.00 0.00 1.00", "force_constant_eV/Å²": 6.52, "own_wavenumber_cm⁻¹": 356, "quartiles_cm⁻¹": [320, 350, 390]}, {"axis": "-0.72 0.69 0.00", "force_constant_eV/Å²": 2.64, "own_wavenumber_cm⁻¹": 226, "quartiles_cm⁻¹": [160, 160, 220]}]}, {"atom": "N#1", "neighbours_Å": {"N#2": 1.129, "Mg#3": 2.034, "Mg#4": 2.038, "Mg#7": 2.497, "Mg#8": 2.499}, "principal_axes": [{"axis": "-0.69 -0.73 0.00", "force_constant_eV/Å²": 114.3, "own_wavenumber_cm⁻¹": 1490, "quartiles_cm⁻¹": [180, 490, 2110]}, {"axis": "-0.73 0.69 0.00", "force_constant_eV/Å²": 13.2, "own_wavenumber_cm⁻¹": 507, "quartiles_cm⁻¹": [250, 600, 600]}, {"axis": "0.00 0.00 1.00", "force_constant_eV/Å²": 2.65, "own_wavenumber_cm⁻¹": 227, "quartiles_cm⁻¹": [130, 130, 250]}]}], "bonds_by_method_Å": {"N#1–N#2": {"r²SCAN": 1.129, "HSE06": 1.111, "PBEsol": 1.143, "RPBE": 1.147}}, "host_crystal": {"primitive_cell_Å": ["2.1019 -2.1019 0.0000", "-2.1019 0.0000 -2.1019", "2.1019 2.1019 0.0000"], "supercell_matrices": {"78 sites": [[-1, 3, 1], [1, 3, 4], [4, 3, 2]]}}, "run_times": ["r²SCAN relaxation, force constants and local modes, in VASP, in the small cell (78 atoms): 1,256 s on 16 vCPUs (AMD EPYC).", "HSE06 relaxation and displacements, in VASP, in the small cell (78 atoms): 668 s on 32 vCPUs (AMD EPYC).", "PBEsol relaxation and displacements, in VASP, in the small cell (78 atoms): 127 s on 16 vCPUs (Intel Xeon).", "RPBE relaxation and displacements, in VASP, in the small cell (78 atoms): 116 s on 16 vCPUs (AMD EPYC).", "r²SCAN single point at another spin, in VASP, in the small cell (78 atoms): 108 s on 16 vCPUs (Intel Xeon)."]}